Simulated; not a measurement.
{"formula": "Li8CoN3", "space_group": "C2/m", "property": "orbital make-up of the electronic states", "method": {"name": "r²SCAN, with Löwdin's projections of the states", "program": "our DFT code", "known_error": "In our tests on 61 crystals, our DFT code and VASP agreed within 0.05 eV on a centre and 1 point on a share nine times in ten, but another choice of orbitals often changes a share by 10 to 60% of itself, and typically moves a centre by 0.1 eV, or by 0.3 for an early metal's d and 0.7 for a metal's p."}, "notes": ["Our DFT code projects the states on free atoms' orbitals, made orthogonal by Löwdin's method, and our own script averages over energy, so counts and shares are approximate.", "A shell's centre is the mean energy of the middle 80% of its filled states, over all its element's atoms, and its marks are the means around their 10% and 90% points. Its count includes its share of the bonds, so a formally empty shell has one too.", "What a shell has below the lowest energy that is counted, as in the 2s bands of N, O and F, is left out, so its count can be short.", "Energies are from the valence-band top, and states are counted down to −12 eV. A shell may have gaps between its marks, so its centre is a mean and needn't be a level. Weight in a distant band can pull a mark far out, and the centre too.", "The shares of the highest filled and the lowest empty state are means over any states that are degenerate with them. Those within 0.3 eV can differ, since a flatter band nearby can outweigh that state.", "The remaining notes are on the crystal's structure and ground state.", "r²SCAN can choose the wrong magnetic order, or give one to a crystal that really has none."], "caution": "Some of these results are doubtful; see the notes after them.", "structure": {"cell": {"a": 9.73, "b": 3.651, "c": 7.341, "beta": 98.59}, "sites": [["Li", "4i", 0.0262, 0, 0.3661], ["Li", "4i", 0.3125, 0, 0.987], ["Li", "4i", 0.3255, 0, 0.3382], ["Li", "4i", 0.3942, 0, 0.7258], ["Co", "2a", 0, 0, 0], ["N", "2d", 0, 0.5, 0.5], ["N", "4i", 0.1587, 0, 0.1618]], "relaxed_in": "r²SCAN", "starting_structure": "a guess, made by putting other elements into another crystal's structure, and relaxing or resizing it with learned potentials"}, "values": {"filled_shells": {"Co 3d": {"electrons_per_atom": 7.6, "centre_eV": -1.86, "lower_mark_eV": -4.5, "upper_mark_eV": -0.2}, "N 2p": {"electrons_per_atom": 4.8, "centre_eV": -2.5, "lower_mark_eV": -4.2, "upper_mark_eV": -1.2}}, "shares_within_0.3_eV_of_the_valence_band_top_percent": {"Co 3d": 85, "N 2p": 9, "the rest": 5}, "shares_within_0.3_eV_of_the_conduction_band_bottom_percent": {"N 2p": 5, "Co 3d": 4, "the rest": 91}, "shares_of_the_highest_filled_state_percent": {"Co 3d": 86, "N 2p": 9, "the rest": 5}, "shares_of_the_lowest_empty_state_percent": {"N 2p": 2, "the rest": 98}}, "ground_state": {"method": "r²SCAN", "program": "our DFT code", "energy_above_hull_meV_per_atom": 0, "magnetic_order": "antiferromagnetic"}, "notes_on_the_results": {"notes": ["The rest of the states lies in shells that aren't named, such as most elements' outer s, or in no orbital, as between the atoms. At the conduction-band bottom it is so large that the named shells are a poor description. Most metals' empty p shells aren't projected on, so their neighbours' counts and shares take in part of that weight.", "The remaining notes are on the crystal's structure and ground state.", "Without a U, the gap in r²SCAN of a compound with moments on an open d shell can be several times too narrow."]}, "run_times": {"this_property": ["Our DFT code, r²SCAN single point with density of states (24 atoms, 120 k-points, 768-point k-mesh for the density of states, spin-polarised): 43 s on 16 vCPUs (AMD EPYC)."]}}